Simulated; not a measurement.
{"series": "Competing phases: perovskite BaTiO₃ with n times 1 Sr for Ba and 1 Hf for Ti, with its cations in a quasi-random order, stress-free", "what_changes": "the share", "about": "These values are gathered from the members' own records, and the series may have further members that aren't given here. A pair of members is compared in the methods that have both. The methods disagree on it if two put it in opposite orders, each by more than any stated margin, and it's otherwise too close to tell if one is within that margin. Signs are counted likewise. A percentage is null where the mean size is within the margin. Agreement between methods doesn't show that they're right.", "quantities": [{"quantity": "its energy over the compounds into which it could split, in meV per formula unit", "methods_and_checks": ["DFT in VASP at 0 K, in small ordered cells, from structures that the learned potential PET-MAD proposed. Each functional has its own relaxations, but for HSE06, which is on the r²SCAN+rVV10 structures. For such cells it has no check against measurements. A doped cell is one arrangement in one shape of cell, either of which can decide the sign of a change."], "members": [{"member": "n = 1 in 8 formula units, Ba₇SrTi₇HfO₂₄", "r²SCAN+rVV10": -6.5, "PBEsol": 2.1, "LDA": 7.0, "HSE06": -9.9}, {"member": "n = 2 in 8 formula units, Ba₆Sr₂Ti₆Hf₂O₂₄", "note": "As the cell repeats, its added Sr and Hf atoms form endless rows of sites under 4 Å apart.", "r²SCAN+rVV10": 1.3, "PBEsol": 17.8, "LDA": 30.8, "HSE06": -7.2}, {"member": "n = 4 in 8 formula units, Ba₄Sr₄Ti₄Hf₄O₂₄", "note": "As the cell repeats, its added Sr and Hf atoms form an endless network of sites under 4 Å apart.", "PBEsol": 54.9, "LDA": 65.0, "HSE06": 32.7}, {"member": "n = 6 in 8 formula units, Ba₂Sr₆Ti₂Hf₆O₂₄", "note": "As the cell repeats, its remaining Ba and Ti atoms form endless rows of sites under 4 Å apart."}]}]}